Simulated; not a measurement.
{"property": "segregation of a dopant, solute or vacancy to a planar fault", "host": "SiC", "host_structure": "4H", "fault": "single Shockley stacking fault (3,1) on (0 0 0 1)", "guest": "interstitial H, at a charge of +1", "series": ["Interstitials at the single Shockley stacking fault (3,1) on (0 0 0 1) in 4H-SiC"], "definition": "A segregation energy is that of the cell with the guest at a site, less that with it at the reference, 12.9 Å from the fault's middle. A negative one means that the fault binds the guest. The fault's numbers are Zhdanov's, counted towards the Si face. The cell has a uniform background of opposite charge, and no free carriers. The record is for this charge alone, which needn't be the stable one. The fault is polar: in r²SCAN an electron's potential energy steps by −0.009 eV across it, as the height rises towards the cation face. So a positive guest lies 0.009 eV higher anywhere above the fault, until free carriers screen the step. Its energies are shifted to count from the crystal on the other side, with the repeated cell's own field taken out. Every method takes r²SCAN's step, so they agree more than they otherwise would. ", "method": "r²SCAN in VASP 6.6.1, with plane waves and PAW, in a fixed periodic cell of 288 sites, in which the faults lie 30 Å apart and the guest 10.7 Å from its images. The learned potential PET-MAD, which knows no charge, relaxed 35 starts, in the empty spheres and bonds near the fault and far from it. r²SCAN relaxed every atom from 20 starts, among them the potential's lowest forms, shaken and without symmetry. It took the PAW files C, Si and H, and our own optimiser moved the atoms. Any Bader charges are critic2's, on VASP's grid, and any moments are within the PAW spheres. The plane waves had a cutoff of 500 eV, with Gaussian smearing of 0.01 eV, and energies are taken to zero width. The k-mesh was 2×2×1, shifted off Γ. Each final structure was run with and without spin, unless it had closed shells and a gap of over 0.4 eV, and the lower state kept. HSE06 and PBEsol repeated the main sites as single points on r²SCAN's structures, at 500 and 500 eV. The structures were scaled by 1.001 for PBEsol, which brings the pure host to that functional's own volume. HSE06 began from r²SCAN's spin, at the one k-point (¼, ¼, ¼) and with a coarser grid for the orbitals, and its energies add r²SCAN's change from those to its own mesh and grid. There is no spin–orbit coupling, and no vibration or temperature. Neighbours are listed out to 2.30 Å, or to 1.22 times the nearest one's distance if that is more. The clean fault's and the perfect crystal's values are from smaller cells, with their own meshes and cutoffs. VASP's warning BRMIX is harmless where it comes from starting a charged cell with neutral atoms' densities.", "known_errors": "No segregation energy has been checked against a measurement. Wider or longer cells moved ten guests' energies by 0.003 eV (3%) on average, and at most by 0.019. A search with about three times the starts, and harder shakes, changed one of 32 cases drawn at random by over 0.01 eV: an interstitial H, by 0.08. None of those guests had a lone pair. Any checks and tests that are quoted were made in another program, our DFT code, on like cells. On 33 cases in semiconductors, the two programs' segregation energies differed on average by 0.005 eV (2%) in r²SCAN and 0.004 (2%) in HSE06, and at most by 0.04 of 1.5 eV.", "doubts": ["Some of these results are doubtful; see the notes after them."], "segregation_energy_on_the_lowest_site_found_near_the_fault's_middle_eV": {"r2SCAN": 0.004, "HSE06": 0.006, "PBEsol": 0.014}, "agreement": "A method is within 0.01 of zero, so the sign is unsure. They span 0.01, or 125% of their mean size.", "sites": [{"height_ang": 0.3, "segregation_energy_eV": {"r2SCAN": 0.079}, "r2SCAN": {"neighbours_ang": "1 C at 1.114, 1 Si at 1.748, 1 C at 2.055, 1 Si at 2.074, 1 Si at 2.108", "bader_charge_e": 0.0, "gap_on_a_mesh_that_misses_the_band_edges_eV": 2.25}}, {"height_ang": -0.45, "segregation_energy_eV": {"r2SCAN": 0.057}, "r2SCAN": {"neighbours_ang": "1 C at 1.113, 1 Si at 1.806, 1 Si at 1.952, 1 C at 2.102, 1 Si at 2.141, 1 C at 2.246", "bader_charge_e": 0.1, "gap_on_a_mesh_that_misses_the_band_edges_eV": 2.22}}, {"height_ang": 1.89, "segregation_energy_eV": {"r2SCAN": 0.256}, "r2SCAN": {"neighbours_ang": "1 C at 1.112, 1 Si at 1.759, 1 Si at 1.773, 1 C at 2.210, 1 C at 2.223, 1 Si at 2.291", "bader_charge_e": -0.1, "gap_on_a_mesh_that_misses_the_band_edges_eV": 2.22}}, {"height_ang": -2.27, "segregation_energy_eV": {"r2SCAN": 0.004, "HSE06": 0.006, "PBEsol": 0.014}, "r2SCAN": {"neighbours_ang": "1 C at 1.114, 1 Si at 1.710, 1 C at 2.043, 1 Si at 2.112, 1 Si at 2.127", "bader_charge_e": 0.0, "gap_on_a_mesh_that_misses_the_band_edges_eV": 2.31}}, {"height_ang": 3.29, "segregation_energy_eV": {"r2SCAN": 0.072}, "r2SCAN": {"neighbours_ang": "1 C at 1.111, 1 Si at 1.844, 1 Si at 1.918, 1 C at 2.126, 1 Si at 2.161, 1 C at 2.200", "bader_charge_e": 0.1, "gap_on_a_mesh_that_misses_the_band_edges_eV": 2.42}}, {"height_ang": -4.26, "segregation_energy_eV": {"r2SCAN": 0.017}, "r2SCAN": {"neighbours_ang": "1 C at 1.112, 1 Si at 1.806, 1 Si at 1.952, 1 C at 2.098, 1 Si at 2.163, 1 C at 2.242", "bader_charge_e": 0.1, "gap_on_a_mesh_that_misses_the_band_edges_eV": 2.32}}, {"height_ang": 5.85, "segregation_energy_eV": {"r2SCAN": 0.017}, "r2SCAN": {"neighbours_ang": "1 C at 1.113, 1 Si at 1.825, 1 Si at 1.905, 1 C at 2.120, 1 Si at 2.194, 1 C at 2.200", "bader_charge_e": 0.1, "gap_on_a_mesh_that_misses_the_band_edges_eV": 2.52}}, {"height_ang": -12.32, "segregation_energy_eV": {"r2SCAN": 0.001}, "r2SCAN": {"neighbours_ang": "1 C at 1.115, 1 Si at 1.726, 1 C at 2.039, 1 Si at 2.106, 1 Si at 2.114", "bader_charge_e": 0.0, "gap_on_a_mesh_that_misses_the_band_edges_eV": 2.63}}, {"height_ang": 12.86, "role": "the reference", "stands_at_eV": 0.009, "r2SCAN": {"neighbours_ang": "1 C at 1.114, 1 Si at 1.727, 1 C at 2.041, 1 Si at 2.103, 1 Si at 2.117", "bader_charge_e": 0.0, "gap_on_a_mesh_that_misses_the_band_edges_eV": 2.66}}, {"height_ang": -13.03, "segregation_energy_eV": {"r2SCAN": 0.026}, "r2SCAN": {"neighbours_ang": "1 C at 1.114, 1 Si at 1.801, 1 Si at 1.963, 1 C at 2.094, 1 Si at 2.135, 1 C at 2.252", "bader_charge_e": 0.1, "gap_on_a_mesh_that_misses_the_band_edges_eV": 2.58}}, {"height_ang": -14.33, "segregation_energy_eV": {"r2SCAN": 0.013}, "r2SCAN": {"neighbours_ang": "1 C at 1.111, 1 Si at 1.832, 1 Si at 1.922, 1 C at 2.121, 1 Si at 2.164, 1 C at 2.210", "bader_charge_e": 0.1, "gap_on_a_mesh_that_misses_the_band_edges_eV": 2.62}}], "clean_fault_r2SCAN": {"energy_mJ_per_m2": 15.1, "expansion_along_the_normal_ang": 0.001, "volume_for_each_site_ang3": 10.32}, "perfect_crystal_r2SCAN": {"space_group": "P6_3mc (186)", "unstrained_cell_to_which_the_indices_refer": {"a_ang": 3.076, "b_ang": 3.076, "c_ang": 10.071, "alpha": 90.0, "beta": 90.0, "gamma": 120.0}, "bulk_modulus_at_fixed_shape_and_sites_GPa": 228, "unstrained_gap_on_its_own_denser_mesh_eV": 2.61}, "structures_r2SCAN": {"about": "The atoms are those nearest the guest, in Å from it, with z along the fault's normal.", "cell_ang": [[9.228, -5.328, 0.0], [0.0, 10.655, 0.0], [-1.538, -0.888, 30.214]], "at_a_height_of_-2.27_ang": ["H 0.000 0.000 0.000", "C -0.707 0.395 0.765", "Si -0.811 0.454 -1.435", "C 0.769 -0.458 -1.836", "Si 0.837 1.355 1.388", "Si -0.766 -1.420 1.386", "C 2.317 0.427 0.694", "C 0.778 -2.239 0.694", "Si 2.322 0.438 -1.202", "Si 0.770 -2.250 -1.202", "Si -2.311 1.322 1.300", "C -0.767 2.230 -1.842", "Si 2.324 -1.354 1.328", "C -2.328 -0.472 -1.842", "C 0.784 3.090 0.695", "C -2.295 -2.244 0.695", "Si 0.788 3.094 -1.197", "Si -2.298 -2.251 -1.197"], "at_the_reference": ["H 0.000 0.000 0.000", "C -0.736 -0.413 0.727", "Si -0.842 -0.473 -1.432", "C 0.738 0.438 -1.852", "Si 0.807 -1.375 1.371", "Si -0.798 1.404 1.369", "C 2.287 -0.445 0.675", "C 0.748 2.221 0.675", "Si 2.292 -0.456 -1.222", "Si 0.741 2.231 -1.222", "Si 2.295 1.337 1.315", "Si -2.340 -1.340 1.283", "C -0.796 -2.248 -1.859", "C -2.356 0.454 -1.860", "C 0.756 -3.110 0.674", "C -2.326 2.228 0.674", "Si 0.758 -3.113 -1.217", "Si -2.328 2.232 -1.217"]}, "notes_on_the_results": {"doubts": ["A relaxation ended before it had converged."]}, "run_times": ["r²SCAN relaxation of the perfect crystal, in VASP (8 atoms): 614 s on 16 vCPUs (AMD EPYC).", "r²SCAN relaxation of a fault, with single points of it and of the perfect crystal, in VASP, 2 runs (24 to 40 atoms): 473 to 1,213 s each on 32 vCPUs (AMD EPYC).", "a search of a guest's sites and forms on the learned potential PET-MAD (288 atoms): 398 s on 16 vCPUs (AMD EPYC).", "r²SCAN runs of the wide cell without a guest, in VASP, 2 runs (288 atoms): 1,032 to 6,084 s each on 32 vCPUs (AMD EPYC).", "r²SCAN relaxation and single point of a guest at one site, in VASP, 20 runs (289 atoms): 4,225 to 19,391 s each on 32 vCPUs (AMD EPYC, Intel Xeon).", "HSE06 single points on r²SCAN's structures, in VASP, 2 runs (289 atoms): 2,489 to 2,775 s each on 32 vCPUs (AMD EPYC).", "PBEsol search for the perfect crystal's volume, in VASP (8 atoms): 41 s on 16 vCPUs (AMD EPYC).", "PBEsol single points on r²SCAN's structures, in VASP, 2 runs (289 atoms): 369 to 395 s each on 32 vCPUs (AMD EPYC)."]}